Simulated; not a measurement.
{"material": "Pmc2₁ ScAlN₂(100) [wurtzite (11-20)] on P-3m1 MgBe₂N₂(0001)", "family": "junctions of semiconductors and insulators", "design": {"substrate": "MgBe2N2", "film": "ScAlN2", "fit": 1}, "method": "One abrupt interface between two stoichiometric slabs in vacuum, at 0 K, with the film strained to the substrate. Indices are on the axes of each space group's standard setting. Each crystal was relaxed beforehand in r²SCAN+rVV10 in VASP. The learned potential PET-MAD ranked its faces and endings, and with D3 chose the arrangement, and but for magnetic metals and some other magnets set the film's thinning and inner displacements and each slab's far face, which DFT holds as they are. r²SCAN+rVV10 in our DFT code (PAW, 480 eV, dipole correction) relaxed up to 6 Å on each side of the interface, and the same atoms of each slab alone, for up to three pairs of endings. The values are those of the pair with the highest work of separation less the cost of its two cuts, which is the potential's less what the bare slabs gain in DFT. Band edges are those of the unstrained bulk crystals in HSE06, plus any spin–orbit shift from r²SCAN in VASP, lined up by the atoms' potentials in each slab's middle, and followed to the interface along any field there.", "check_against_measurements": {"summary": "The valence offsets were compared with published measurements on 103 pairs, whatever face was measured, and the conduction offsets on 40, many of them derived from measured gaps. They were 0.91 and 0.93 eV off (root mean square). Half of the valence offsets were within 0.38 eV, but 19 missed by over 1 eV, and the worst by 3.9 eV. Sorted afterwards, those with a face that is said to be made neutral by a partly filled plane, or with a warning of a field, did no better than predicting no change, and those with a gap of over 6 eV were about 1.2 eV off. The work and the dipole are unchecked. About a fifth of the library was added after this comparison: most of its magnets, ordered alloys and semimetals, every crystal of over 24 atoms, and those with Pr, Nd or a noble gas.", "properties": {"valence offset": {"bar": "missed, with a mean error in a change of 0.92 eV, against a bar of 0.35 and 1.76 for predicting no change", "least_change_taken_as_resolved": "0.95 eV"}, "conduction offset": {"bar": "missed, with a mean error in a change of 0.70 eV, against a bar of 0.35 and 1.42 for predicting no change", "least_change_taken_as_resolved": "0.95 eV"}}}, "warnings": ["Under this face, ScAlN₂'s ordered cell has planes with unlike shares of Sc and Al, where a random alloy's are alike. So its bare levels and the values belong to this ordering and ending, and needn't be the alloy's.", "ScAlN₂ is a small ordered cell, which stands for a crystal whose mixed atoms are usually disordered. Its gap and band edges may differ from a random one's by a few tenths of an eV.", "Nothing tests how far the two crystals would react in time, or whether this interface could be grown. Other faces, endings or oxygen contents can give very different values."], "substrate": {"formula": "MgBe2N2", "space_group": "P-3m1", "lattice_lengths_A": [2.937, 2.937, 5.053], "face": "(0001)", "cells_in_the_ending": 1, "outer_planes_before_relaxing": "Be, N at 0.5 Å, Mg at 1.9 Å", "on_the_relaxed_bare_face": "each element's outermost atom lies at a depth of 0.0 Å for Be, 0.3 Å for N and 1.8 Å for Mg", "hse06_gap_eV": 5.43, "r2scan_rvv10_gap_without_spin_orbit_coupling_eV": 4.77, "spin_orbit_coupling_included": false, "bare_ionisation_energy_eV": 5.26, "bare_electron_affinity_eV": -0.16}, "film": {"formula": "ScAlN2", "space_group": "Pmc2_1", "lattice_lengths_A": [3.322, 5.916, 4.934], "face": "(100)", "cells_in_the_ending": 1, "outer_planes_before_relaxing": "Al₂N₂, Sc₂N₂ at 1.7 Å", "on_the_relaxed_bare_face": "each element's outermost atom lies at a depth of 0.0 Å for N, 0.3 Å for Al and 1.6 Å for Sc", "note": "The lattice lengths are the unstrained crystal's, and the bare levels the strained film's.", "hse06_gap_eV": 4.21, "r2scan_rvv10_gap_without_spin_orbit_coupling_eV": 3.37, "spin_orbit_coupling_included": false, "bare_ionisation_energy_eV": 6.82, "bare_electron_affinity_eV": 2.61}, "fit": "1 cell of ScAlN₂(100) on 4 of MgBe₂N₂(0001), with [001] along [1-100], in 29.9 Å² and 128 atoms; the film is strained by +3.1% and −0.7% in the plane and −0.8% along its normal", "values": {"valence_offset_eV": -0.24, "conduction_offset_eV": -1.46, "work_of_separation_J_per_m2": 1.96, "shortest_distance_across_A": 1.66, "interface_dipole_eV": 1.31, "alignment": "staggered (type II), with the lower conduction edge in ScAlN₂ and the higher valence edge in MgBe₂N₂"}, "standard_errors": {"work_of_separation_J_per_m2": 0.05, "valence_offset_eV": 0.21, "conduction_offset_eV": 0.21, "interface_dipole_eV": 1.26, "shortest_distance_across_A": 0.05}, "definitions": {"valence_offset_eV": "The film's valence edge less the substrate's.", "conduction_offset_eV": "The film's conduction edge less the substrate's.", "work_of_separation_J_per_m2": "The energy to part the interface into two relaxed slabs, with the film still strained.", "shortest_distance_across_A": "The shortest distance between an atom of the substrate and one of the film.", "interface_dipole_eV": "How far joining raises the film's levels against the substrate's, from where a common vacuum level puts them.", "standard_errors": "Rough allowances for tied endings, a field in a slab, charge in r²SCAN's bands or a semimetal's gap on the k-mesh. They aren't statistical, and leave out the method's own error."}, "search": ["the learned potential PET-MAD, with D3's dispersion, relaxed 32 placings of 2 pairs of endings, and has a work of separation of 2.11 J/m² for this one", "MgBe₂N₂ ends, before relaxing and in one cell of its face, in Be, N at 0.5 Å, Mg at 1.9 Å", "ScAlN₂ ends, before relaxing and in one cell of its face, in Al₂N₂, Sc₂N₂ at 1.7 Å", "ScAlN₂'s indices are on its ordered cell's axes, and its (100) is the (11-20) face of its parent wurtzite"], "other_endings": ["in the same DFT with ScAlN₂ ending in Sc₂N₂, Al₂N₂ at 1.7 Å, which ranks 0.11 J/m² behind: valence offset +0.17 eV, conduction offset −1.04 eV, dipole −1.20 eV and work of separation 1.85 J/m², with a bare ionisation energy of 3.89 eV for ScAlN₂ and N–Be nearest across (its joined cell's furthest atom, of Be, moved 0.33 Å; less sure, for states deep in a bare slab's gap)", "another pair of endings ties with the first, in this ranking or in the potential's alone, so its values could have come first"], "bonding": "shortest distance across 1.66 Å (N–Be, the film's atom first); contacts within 1.17 times their covalent radii and 0.7 Å of both atoms' shortest: N–Be 6.7 per nm² at 1.66 Å, Al–N 6.7 per nm² at 2.12 Å", "structure": {"cell_A": [[0.0, 5.087, 0.0], [-5.874, 0.0, 0.0], [0.0, 0.0, 51.84]], "symbols": "Be N Mg N Be Be N Mg N Be Be N Mg N Be Be N Mg N Be Be N Mg N Be Be N Mg N Be Be N Mg N Be Be N Mg N Be Be N Mg N Be Be N Mg N Be Be N Mg N Be Be N Mg N Be Be N Mg N Be Be N Mg N Be Be N Mg N Be Be N Mg N Be Sc Sc N N Al Al N N Sc Sc N N Al Al N N Sc Sc N N Al Al N N Sc Sc N N Al Al N N Sc Sc N N Al Al N N Sc Sc N N Al Al N N", "substrate_atoms": 80, "positions_from_the_learned_potential_A": [[-1.47, 0.85, 6.62], [-2.94, 1.7, 6.96], [-2.93, 0.0, 8.41], [-1.46, 0.85, 9.81], [-2.93, 1.7, 10.29], [-1.47, 0.85, 11.58], [-2.94, 1.7, 12.06], [-2.94, 0.0, 13.45], [-1.47, 0.85, 14.85], [-2.94, 1.7, 15.33], [-1.47, 0.85, 16.63], [-2.94, 1.7, 17.11], [-2.94, 0.0, 18.51], [-1.47, 0.85, 19.9], [-2.94, 1.7, 20.38], [-1.47, 0.84, 21.67], [-2.95, 1.7, 22.16], [-2.96, 0.02, 23.6], [-1.43, 0.83, 24.84], [-2.8, 1.62, 25.56], [-2.93, 3.39, 6.62], [-4.4, 4.24, 6.96], [-4.4, 2.55, 8.41], [-2.93, 3.39, 9.81], [-4.4, 4.24, 10.29], [-2.94, 3.39, 11.58], [-4.41, 4.24, 12.06], [-4.41, 2.54, 13.45], [-2.94, 3.39, 14.85], [-4.41, 4.24, 15.33], [-2.94, 3.39, 16.63], [-4.41, 4.24, 17.11], [-4.41, 2.54, 18.51], [-2.94, 3.39, 19.9], [-4.41, 4.24, 20.38], [-2.94, 3.4, 21.67], [-4.4, 4.25, 22.16], [-4.38, 2.56, 23.6], [-2.85, 3.44, 25.1], [-4.54, 4.16, 25.55], [-4.4, 0.85, 6.62], [-5.87, 1.7, 6.96], [-5.87, 0.0, 8.41], [-4.4, 0.85, 9.81], [-5.87, 1.7, 10.29], [-4.41, 0.85, 11.58], [-0.0, 1.7, 12.06], [0.0, 0.0, 13.45], [-4.41, 0.85, 14.85], [-0.0, 1.7, 15.33], [-4.41, 0.85, 16.63], [-0.0, 1.7, 17.11], [0.0, 0.0, 18.51], [-4.41, 0.85, 19.9], [-0.0, 1.7, 20.38], [-4.4, 0.86, 21.67], [-5.87, 1.69, 22.13], [-5.86, 5.07, 23.5], [-4.49, 0.89, 25.09], [-0.08, 1.73, 25.22], [-5.87, 3.39, 6.62], [-1.47, 4.24, 6.96], [-1.46, 2.55, 8.41], [-5.87, 3.39, 9.81], [-1.47, 4.24, 10.29], [-0.0, 3.39, 11.58], [-1.47, 4.24, 12.06], [-1.47, 2.54, 13.45], [-0.0, 3.39, 14.85], [-1.47, 4.24, 15.33], [-0.0, 3.39, 16.63], [-1.47, 4.24, 17.11], [-1.47, 2.54, 18.51], [-0.0, 3.39, 19.9], [-1.47, 4.24, 20.38], [-5.87, 3.38, 21.67], [-1.48, 4.23, 22.13], [-1.48, 2.53, 23.5], [-0.03, 3.37, 24.84], [-1.39, 4.27, 25.22], [-1.73, 0.99, 45.22], [-5.6, 3.53, 45.22], [-1.69, 4.0, 45.07], [-5.64, 1.46, 45.07], [-2.7, 3.48, 43.55], [-4.63, 0.94, 43.56], [-2.84, 1.58, 43.6], [-4.49, 4.12, 43.61], [-1.76, 0.98, 41.91], [-5.57, 3.52, 41.92], [-1.8, 3.9, 41.88], [-5.53, 1.35, 41.88], [-2.73, 3.44, 40.26], [-4.61, 0.89, 40.26], [-2.85, 1.56, 40.26], [-4.49, 4.08, 40.26], [-1.76, 0.96, 38.62], [-5.58, 3.5, 38.62], [-1.81, 3.9, 38.62], [-5.54, 1.33, 38.62], [-2.73, 3.44, 36.97], [-4.61, 0.89, 36.97], [-2.85, 1.56, 36.97], [-4.49, 4.08, 36.97], [-1.76, 0.96, 35.32], [-5.58, 3.5, 35.32], [-1.81, 3.9, 35.32], [-5.54, 1.33, 35.32], [-2.73, 3.44, 33.67], [-4.61, 0.89, 33.67], [-2.85, 1.56, 33.67], [-4.49, 4.08, 33.67], [-1.76, 0.96, 32.03], [-5.58, 3.5, 32.03], [-1.81, 3.9, 32.03], [-5.54, 1.33, 32.03], [-2.74, 3.43, 30.41], [-4.6, 0.89, 30.41], [-2.84, 1.55, 30.37], [-4.5, 4.09, 30.38], [-1.72, 0.95, 28.75], [-5.62, 3.49, 28.75], [-1.82, 3.91, 28.75], [-5.53, 1.36, 28.75], [-2.87, 3.4, 27.26], [-4.48, 0.85, 27.26], [-2.83, 1.59, 27.2], [-4.52, 4.13, 27.19]], "relaxed_positions_A": [[-1.47, 0.85, 6.62], [-2.94, 1.7, 6.96], [-2.93, 0.0, 8.41], [-1.46, 0.85, 9.81], [-2.93, 1.7, 10.29], [-1.47, 0.85, 11.58], [-2.94, 1.7, 12.06], [-2.94, 0.0, 13.45], [-1.47, 0.85, 14.85], [-2.94, 1.7, 15.33], [-1.47, 0.85, 16.63], [-2.94, 1.7, 17.11], [-2.94, 0.0, 18.51], [-1.47, 0.85, 19.9], [-2.94, 1.7, 20.38], [-1.47, 0.83, 21.68], [-2.95, 1.7, 22.18], [-2.96, 0.02, 23.61], [-1.43, 0.82, 24.85], [-2.8, 1.62, 25.57], [-2.93, 3.39, 6.62], [-4.4, 4.24, 6.96], [-4.4, 2.55, 8.41], [-2.93, 3.39, 9.81], [-4.4, 4.24, 10.29], [-2.94, 3.39, 11.58], [-4.41, 4.24, 12.06], [-4.41, 2.54, 13.45], [-2.94, 3.39, 14.85], [-4.41, 4.24, 15.33], [-2.94, 3.39, 16.63], [-4.41, 4.24, 17.11], [-4.41, 2.54, 18.51], [-2.94, 3.39, 19.9], [-4.41, 4.24, 20.38], [-2.94, 3.41, 21.68], [-4.4, 4.25, 22.18], [-4.38, 2.56, 23.61], [-2.85, 3.44, 25.15], [-4.55, 4.17, 25.57], [-4.4, 0.85, 6.62], [-5.87, 1.7, 6.96], [-5.87, 0.0, 8.41], [-4.4, 0.85, 9.81], [-5.87, 1.7, 10.29], [-4.41, 0.85, 11.58], [0.0, 1.7, 12.06], [0.0, 0.0, 13.45], [-4.41, 0.85, 14.85], [0.0, 1.7, 15.33], [-4.41, 0.85, 16.63], [0.0, 1.7, 17.11], [0.0, 0.0, 18.51], [-4.41, 0.85, 19.9], [0.0, 1.7, 20.38], [-4.4, 0.86, 21.68], [-5.87, 1.69, 22.14], [-5.86, 5.07, 23.51], [-4.49, 0.9, 25.15], [-0.09, 1.73, 25.24], [-5.87, 3.39, 6.62], [-1.47, 4.24, 6.96], [-1.46, 2.55, 8.41], [-5.87, 3.39, 9.81], [-1.47, 4.24, 10.29], [0.0, 3.39, 11.58], [-1.47, 4.24, 12.06], [-1.47, 2.54, 13.45], [0.0, 3.39, 14.85], [-1.47, 4.24, 15.33], [0.0, 3.39, 16.63], [-1.47, 4.24, 17.11], [-1.47, 2.54, 18.51], [0.0, 3.39, 19.9], [-1.47, 4.24, 20.38], [-5.87, 3.38, 21.68], [-1.47, 4.23, 22.14], [-1.48, 2.53, 23.51], [-0.03, 3.37, 24.85], [-1.38, 4.27, 25.24], [-1.73, 1.0, 45.25], [-5.6, 3.55, 45.26], [-1.69, 4.02, 45.1], [-5.64, 1.47, 45.11], [-2.7, 3.5, 43.59], [-4.64, 0.95, 43.59], [-2.84, 1.59, 43.64], [-4.49, 4.14, 43.64], [-1.76, 0.99, 41.95], [-5.57, 3.53, 41.95], [-1.8, 3.92, 41.92], [-5.53, 1.37, 41.92], [-2.73, 3.46, 40.3], [-4.61, 0.9, 40.3], [-2.85, 1.57, 40.3], [-4.49, 4.1, 40.3], [-1.77, 0.98, 38.65], [-5.58, 3.52, 38.65], [-1.81, 3.91, 38.65], [-5.54, 1.35, 38.65], [-2.73, 3.46, 37.0], [-4.61, 0.9, 37.0], [-2.85, 1.57, 37.0], [-4.49, 4.1, 37.0], [-1.77, 0.98, 35.36], [-5.58, 3.52, 35.36], [-1.81, 3.91, 35.36], [-5.54, 1.35, 35.36], [-2.73, 3.46, 33.71], [-4.61, 0.9, 33.71], [-2.85, 1.57, 33.71], [-4.49, 4.1, 33.71], [-1.77, 0.98, 32.06], [-5.58, 3.52, 32.06], [-1.81, 3.91, 32.06], [-5.54, 1.35, 32.06], [-2.74, 3.44, 30.43], [-4.6, 0.9, 30.43], [-2.84, 1.56, 30.42], [-4.5, 4.1, 30.42], [-1.72, 0.96, 28.77], [-5.62, 3.51, 28.77], [-1.82, 3.92, 28.78], [-5.52, 1.37, 28.78], [-2.87, 3.4, 27.27], [-4.48, 0.85, 27.27], [-2.82, 1.58, 27.23], [-4.53, 4.12, 27.23]], "largest_force_eV_per_A": 0.07}, "run_times": ["structure search with the learned potential PET-MAD and D3 (128 atoms): 219 s on 16 vCPUs (AMD EPYC).", "r²SCAN+rVV10 potentials and edges of a bulk crystal in our DFT code, 2 runs (5 to 8 atoms): 4 s each on 16 vCPUs (AMD EPYC).", "HSE06 band edges of a bulk crystal in our DFT code, 2 runs (5 to 8 atoms): 5 s each on 16 vCPUs (AMD EPYC).", "r²SCAN+rVV10 relaxation of a slab in our DFT code, 5 runs (48 to 128 atoms): 58 to 446 s each on 16 vCPUs (AMD EPYC, Intel Xeon).", "r²SCAN+rVV10 single point of a slab in our DFT code, 5 runs (48 to 128 atoms): 15 to 70 s each on 16 vCPUs (AMD EPYC, Intel Xeon)."]}